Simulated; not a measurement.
{"material": "Fd-3m LaRh₂(100) on I4/mmm Sr₂ZnN₂(001)", "family": "metals on semiconductors and insulators", "design": {"substrate": "Sr2ZnN2", "film": "LaRh2", "fit": 1}, "method": "One abrupt interface between two stoichiometric slabs in vacuum, at 0 K, with the film strained to the substrate. Indices are on the axes of each space group's standard setting. Each crystal was relaxed beforehand in r²SCAN+rVV10 in VASP. The learned potential PET-MAD ranked its faces and endings, and with D3 chose the arrangement, and but for magnetic metals and some other magnets set the film's thinning and inner displacements and each slab's far face, which DFT holds as they are. r²SCAN+rVV10 in our DFT code (PAW, 480 eV, dipole correction) relaxed up to 6 Å on each side of the interface, and the same atoms of each slab alone, for up to three pairs of endings. The values are those of the pair with the highest work of separation less the cost of its two cuts, which is the potential's less what the bare slabs gain in DFT. Band edges are those of the unstrained bulk crystals in HSE06, plus any spin–orbit shift from r²SCAN in VASP, lined up by the atoms' potentials in each slab's middle, and followed to the interface along any field there.", "check_against_measurements": {"summary": "The barriers were compared with published measurements on 249 pairs, whatever face was measured and with a pair's two barriers related by its measured gap, and were 0.45 eV off for electrons and 0.53 for holes (root mean square), with the largest misses on wide gaps. Their differences between two substrates under one metal beat predicting none, though for electrons only narrowly without the gaps of over 5 eV, but those between two metals on one substrate didn't: they were 0.44 eV off against 0.38, though 70% of those measured at 0.2 eV or more had the right sign. The works were compared with those of 62 pairs, mostly from liquid drops on ceramics or glass and then raised by 28% (the median by which the solid metals' calculated surface energies exceed their liquids' measured surface tensions), and were 0.76 J/m² too high on average, most of all on nitrides, SiC and diamond, and their differences were worse than predicting none (1.04 against 0.54 J/m²). The dipole is unchecked. Where two metals' barriers were calculated to differ by 0.65 eV or more, the measured difference was typically a third of that, so a ranking of metals is the calculation's, and may not hold in real contacts. The 25 electron barriers that were calculated at 0.6 eV or less, with 1.5 eV or more for holes, were 0.5 eV too low on average. About a fifth of the library was added after this comparison: most of its magnets, ordered alloys and semimetals, every crystal of over 24 atoms, and those with Pr, Nd or a noble gas. Eleven electron barriers with those metals, seven of them Cr's, were then 0.77 eV off, or 0.43 without Cr on BN, which was 2.2 eV too low. Three more were stopped unfinished.", "properties": {"electron barrier": {"bar": "missed, with an error in a change of substrate of 0.63 eV, against a bar of 0.40 and 1.31 for predicting no change", "least_change_taken_as_resolved": "0.65 eV"}, "hole barrier": {"bar": "missed, with an error in a change of substrate of 0.80 eV, against a bar of 0.40 and 1.71 for predicting no change", "least_change_taken_as_resolved": "0.8 eV"}}, "failed": {"a barrier's change between two metals on one substrate": "an error of 0.44 eV, against a bar of 0.40 and 0.38 for predicting no change", "work of separation": "an error in a change of 1.04 J/m², against a bar of 0.45 and 0.54 for predicting no change"}}, "known_limit": "Against measurements of liquid metals on crystals with a gap, this method's works of separation did worse than predicting no change. They are those of ideal, clean faces, and can be many times the measured ones, above all on diamond, SiC and nitrides. Our DFT code often warns that a k-mesh, which is shifted off Γ, lacks the crystal's symmetry. For 107 bulk crystals with that warning, the HSE06 gaps were within 0.1 eV of VASP's. Its effect on the slabs is untested.", "warnings": ["Nothing tests how far the two crystals would react in time, or whether this interface could be grown. Other faces, endings or oxygen contents can give very different values."], "caution": "Some of these results are doubtful; see the notes after them.", "substrate": {"formula": "Sr2ZnN2", "space_group": "I4/mmm", "lattice_lengths_A": [3.841, 3.841, 12.784], "face": "(001)", "cells_in_the_ending": 1, "outer_planes_before_relaxing": "SrN, Zn at 2.0 Å", "on_the_relaxed_bare_face": "each element's outermost atom lies at a depth of 0.0 Å for Sr, 0.2 Å for N and 2.1 Å for Zn", "hse06_gap_eV": 1.62, "r2scan_rvv10_gap_without_spin_orbit_coupling_eV": 1.08, "spin_orbit_coupling_included": true, "bare_ionisation_energy_eV": 2.22, "bare_electron_affinity_eV": 0.6}, "film": {"formula": "LaRh2", "space_group": "Fd-3m", "lattice_lengths_A": [7.628, 7.628, 7.628], "face": "(100)", "cells_in_the_ending": 1, "outer_planes_before_relaxing": "Rh, La at 1.0 Å, Rh₂ at 1.9 Å, La at 2.9 Å (the cut goes through a plane of Rh₂, and leaves it partly filled, with Rh)", "on_the_relaxed_bare_face": "each element's outermost atom lies at a depth of 0.0 Å for Rh and 0.3 Å for La", "note": "The lattice lengths are the unstrained crystal's, and the bare levels the strained film's.", "bare_work_function_eV": 3.33}, "fit": "1 cell of LaRh₂(100) on 2 of Sr₂ZnN₂(001), with [01-1] along [1-10], in 29.5 Å² and 61 atoms; the film is strained by +0.7% and +0.7% in the plane and −0.9% along its normal", "values": {"electron_barrier_eV": 0.46, "hole_barrier_eV": 1.16, "work_of_separation_J_per_m2": 2.0, "shortest_distance_across_A": 1.96, "interface_dipole_eV": 2.28}, "standard_errors": {"work_of_separation_J_per_m2": 0.07, "electron_barrier_eV": 0.05, "hole_barrier_eV": 0.05, "interface_dipole_eV": 0.3, "shortest_distance_across_A": 0.01}, "definitions": {"electron_barrier_eV": "The substrate's conduction edge less the Fermi level.", "hole_barrier_eV": "The Fermi level less the substrate's valence edge.", "work_of_separation_J_per_m2": "The energy to part the interface into two relaxed slabs, with the film still strained.", "shortest_distance_across_A": "The shortest distance between an atom of the substrate and one of the film.", "interface_dipole_eV": "How far joining raises the film's levels against the substrate's, from where a common vacuum level puts them.", "standard_errors": "Rough allowances for tied endings, a field in a slab, charge in r²SCAN's bands or a semimetal's gap on the k-mesh. They aren't statistical, and leave out the method's own error."}, "search": ["the learned potential PET-MAD, with D3's dispersion, relaxed 30 placings of 3 pairs of endings, and has a work of separation of 2.21 J/m² for this one", "Sr₂ZnN₂ ends, before relaxing and in one cell of its face, in SrN, Zn at 2.0 Å", "LaRh₂ ends, before relaxing and in one cell of its face, in Rh, La at 1.0 Å, Rh₂ at 1.9 Å, La at 2.9 Å (the cut goes through a plane of Rh₂, and leaves it partly filled, with Rh)"], "other_endings": ["in the same DFT with LaRh₂ ending in Rh₂, La at 1.0 Å, Rh₂ at 1.9 Å, La at 2.9 Å, which ranks 0.04 J/m² behind: electron barrier 0.47 eV, hole barrier 1.15 eV, dipole +2.87 eV and work of separation 1.85 J/m², with a bare work function of 3.94 eV for LaRh₂ and Rh–N nearest across (its joined cell's furthest atom, of Rh, moved 0.72 Å; less sure, for a field in a slab and states deep in a bare slab's gap)", "in the same DFT with LaRh₂ ending in La, Rh₂ at 1.0 Å, La at 1.9 Å, Rh₂ at 2.9 Å, which ranks 0.61 J/m² behind: electron barrier 0.91 eV, hole barrier 0.71 eV, dipole +1.17 eV and work of separation 1.22 J/m², with a bare work function of 2.68 eV for LaRh₂ and La–N nearest across (its joined cell's furthest atom, of La, moved 0.40 Å; less sure, for states deep in a bare slab's gap)", "another pair of endings ties with the first, in this ranking or in the potential's alone, so its values could have come first"], "bonding": "shortest distance across 1.96 Å (Rh–N, the film's atom first); contacts within 1.17 times their covalent radii and 0.7 Å of both atoms' shortest: Rh–N 3.4 per nm² at 1.96 Å, La–N 3.4 per nm² at 2.43 Å, Rh–Sr 6.8 per nm² at 3.74 Å", "structure": {"cell_A": [[3.841, 3.841, 0.0], [-3.841, 3.841, 0.0], [0.0, 0.0, 51.2]], "symbols": "Sr N Zn N Sr Sr N Zn N Sr Sr N Zn N Sr Sr N Zn N Sr Sr N Zn N Sr Sr N Zn N Sr Sr N Zn N Sr Sr N Zn N Sr Rh La Rh Rh La Rh Rh La Rh Rh La Rh Rh La Rh Rh La Rh Rh La Rh", "substrate_atoms": 40, "positions_from_the_learned_potential_A": [[-3.84, 3.84, 6.81], [-1.92, 5.76, 7.1], [-1.92, 5.76, 8.92], [1.92, 1.92, 10.74], [3.84, 3.84, 10.92], [1.92, 1.92, 13.27], [-0.0, 7.68, 13.46], [3.84, 3.84, 15.29], [3.84, 3.84, 17.12], [1.92, 1.92, 17.31], [3.84, 3.84, 19.66], [1.92, 1.92, 19.86], [1.92, 1.92, 21.68], [1.92, 1.92, 23.51], [3.84, 3.84, 23.7], [-1.91, 5.76, 26.03], [3.83, 3.85, 26.34], [-0.02, 0.03, 28.15], [-0.01, 0.03, 30.02], [-1.8, 5.66, 30.07], [0.01, 3.84, 6.81], [-1.92, 1.92, 7.1], [-1.92, 1.92, 8.92], [1.92, 5.76, 10.74], [-0.0, 3.84, 10.92], [1.92, 5.76, 13.27], [-0.0, 3.84, 13.46], [-0.0, 3.84, 15.29], [-0.0, 3.84, 17.12], [1.92, 5.76, 17.31], [-0.0, 3.84, 19.66], [1.92, 5.76, 19.86], [1.92, 5.76, 21.68], [1.92, 5.76, 23.51], [-0.0, 3.84, 23.7], [-1.92, 1.92, 26.03], [-0.0, 3.84, 26.19], [0.06, 3.79, 27.98], [0.1, 3.76, 29.79], [-1.99, 2.0, 30.08], [2.1, 3.18, 44.39], [-0.46, 4.55, 44.1], [2.3, 5.35, 42.87], [0.38, 7.29, 42.86], [1.23, 2.39, 41.99], [-1.48, 3.5, 41.1], [0.4, 5.39, 41.07], [3.21, 4.36, 40.11], [-1.52, 5.39, 39.15], [0.4, 3.47, 39.15], [-2.48, 2.51, 38.21], [2.32, 3.47, 37.26], [0.4, 1.55, 37.26], [-0.53, 4.4, 36.32], [-1.49, 1.52, 35.34], [-3.43, 3.46, 35.38], [1.41, 2.46, 34.44], [-1.47, 3.4, 33.5], [0.46, 5.34, 33.5], [-0.31, 0.33, 32.4], [0.27, 3.6, 31.72]], "relaxed_positions_A": [[-3.84, 3.84, 6.81], [-1.92, 5.76, 7.1], [-1.92, 5.76, 8.92], [1.92, 1.92, 10.74], [3.84, 3.84, 10.92], [1.92, 1.92, 13.27], [0.0, 7.68, 13.46], [3.84, 3.84, 15.29], [3.84, 3.84, 17.12], [1.92, 1.92, 17.31], [3.84, 3.84, 19.66], [1.92, 1.92, 19.86], [1.92, 1.92, 21.68], [1.92, 1.92, 23.51], [3.84, 3.84, 23.7], [-1.9, 5.74, 26.04], [3.84, 3.84, 26.35], [-0.03, 0.04, 28.17], [0.0, 0.01, 30.04], [-1.8, 5.66, 30.11], [0.01, 3.84, 6.81], [-1.92, 1.92, 7.1], [-1.92, 1.92, 8.92], [1.92, 5.76, 10.74], [-0.0, 3.84, 10.92], [1.92, 5.76, 13.27], [0.0, 3.84, 13.46], [0.0, 3.84, 15.29], [0.0, 3.84, 17.12], [1.92, 5.76, 17.31], [0.0, 3.84, 19.66], [1.92, 5.76, 19.86], [1.92, 5.76, 21.68], [1.92, 5.76, 23.51], [0.0, 3.84, 23.7], [-1.92, 1.92, 26.04], [-0.0, 3.85, 26.16], [0.11, 3.73, 27.96], [0.11, 3.74, 29.77], [-1.99, 2.0, 30.13], [2.06, 3.21, 44.43], [-0.5, 4.58, 44.14], [2.27, 5.38, 42.91], [0.34, 7.32, 42.9], [1.2, 2.42, 42.03], [-1.52, 3.53, 41.14], [0.37, 5.42, 41.11], [3.18, 4.39, 40.15], [-1.55, 5.42, 39.19], [0.37, 3.49, 39.19], [-2.51, 2.54, 38.25], [2.29, 3.5, 37.3], [0.37, 1.57, 37.3], [-0.57, 4.43, 36.39], [-1.52, 1.54, 35.39], [-3.45, 3.47, 35.44], [1.39, 2.47, 34.51], [-1.51, 3.44, 33.55], [0.41, 5.36, 33.55], [-0.33, 0.34, 32.42], [0.24, 3.62, 31.71]], "largest_force_eV_per_A": 0.029}, "notes_on_the_results": {"warnings": ["The slab of Sr₂ZnN₂ carries a field, by which its levels are put 0.34 eV lower at the interface than in its middle. The values are less sure for that.", "Alone, the slab of Sr₂ZnN₂ has states deep in its gap, as a face that isn't fully reconstructed does. Its bare levels, the dipole and the work may therefore be far from a real surface's, and so may the line-up where the crystals hardly bond."]}, "run_times": ["structure search with the learned potential PET-MAD and D3 (61 atoms): 143 s on 16 vCPUs (AMD EPYC).", "r²SCAN+rVV10 potentials and edges of a bulk crystal in our DFT code (5 atoms): 4 s on 16 vCPUs (AMD EPYC).", "HSE06 band edges of a bulk crystal in our DFT code (5 atoms): 6 s on 16 vCPUs (AMD EPYC).", "r²SCAN+rVV10 relaxation of a slab in our DFT code, 2 runs (61 atoms): 1,471 to 1,770 s each on 16 vCPUs (Intel Xeon).", "r²SCAN+rVV10 single point of a slab in our DFT code, 2 runs (61 atoms): 476 to 594 s each on 16 vCPUs (AMD EPYC, Intel Xeon).", "r²SCAN+rVV10 relaxation of a slab in our DFT code, 5 runs (21 to 61 atoms): 60 to 407 s each on 16 vCPUs (AMD EPYC, Intel Xeon).", "r²SCAN+rVV10 single point of a slab in our DFT code, 5 runs (21 to 61 atoms): 30 to 239 s each on 16 vCPUs (AMD EPYC, Intel Xeon)."]}